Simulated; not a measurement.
{"material": "P-4m2 AlGaAs₂(100) [zincblende (110)] on Fm-3m MgO(100)", "family": "junctions of semiconductors and insulators", "design": {"substrate": "MgO", "film": "AlGaAs2", "fit": 1}, "method": "One abrupt interface between two stoichiometric slabs in vacuum, at 0 K, with the film strained to the substrate. Indices are on the axes of each space group's standard setting. Each crystal was relaxed beforehand in r²SCAN+rVV10 in VASP. The learned potential PET-MAD ranked its faces and endings, and with D3 chose the arrangement, and but for magnetic metals and some other magnets set the film's thinning and inner displacements and each slab's far face, which DFT holds as they are. r²SCAN+rVV10 in our DFT code (PAW, 480 eV, dipole correction) relaxed up to 6 Å on each side of the interface, and the same atoms of each slab alone, for up to three pairs of endings. The values are those of the pair with the highest work of separation less the cost of its two cuts, which is the potential's less what the bare slabs gain in DFT. Band edges are those of the unstrained bulk crystals in HSE06, plus any spin–orbit shift from r²SCAN in VASP, lined up by the atoms' potentials in each slab's middle, and followed to the interface along any field there.", "check_against_measurements": {"summary": "The valence offsets were compared with published measurements on 103 pairs, whatever face was measured, and the conduction offsets on 40, many of them derived from measured gaps. They were 0.91 and 0.93 eV off (root mean square). Half of the valence offsets were within 0.38 eV, but 19 missed by over 1 eV, and the worst by 3.9 eV. Sorted afterwards, those with a face that is said to be made neutral by a partly filled plane, or with a warning of a field, did no better than predicting no change, and those with a gap of over 6 eV were about 1.2 eV off. The work and the dipole are unchecked. About a fifth of the library was added after this comparison: most of its magnets, ordered alloys and semimetals, every crystal of over 24 atoms, and those with Pr, Nd or a noble gas.", "properties": {"valence offset": {"bar": "missed, with a mean error in a change of 0.92 eV, against a bar of 0.35 and 1.76 for predicting no change", "least_change_taken_as_resolved": "0.95 eV"}, "conduction offset": {"bar": "missed, with a mean error in a change of 0.70 eV, against a bar of 0.35 and 1.42 for predicting no change", "least_change_taken_as_resolved": "0.95 eV"}}}, "known_limit": "Our DFT code often warns that a k-mesh, which is shifted off Γ, lacks the crystal's symmetry. For 107 bulk crystals with that warning, the HSE06 gaps were within 0.1 eV of VASP's. Its effect on the slabs is untested.", "warnings": ["Under this face, AlGaAs₂'s ordered cell has planes with unlike shares of Ga and Al, where a random alloy's are alike. So its bare levels and the values belong to this ordering and ending, and needn't be the alloy's.", "AlGaAs₂ is a small ordered cell, which stands for a crystal whose mixed atoms are usually disordered. Its gap and band edges may differ from a random one's by a few tenths of an eV.", "Nothing tests how far the two crystals would react in time, or whether this interface could be grown. Other faces, endings or oxygen contents can give very different values."], "substrate": {"formula": "MgO", "space_group": "Fm-3m", "lattice_lengths_A": [4.185, 4.185, 4.185], "face": "(100)", "cells_in_the_ending": 1, "outer_planes_before_relaxing": "MgO, MgO at 2.1 Å", "on_the_relaxed_bare_face": "each element's outermost atom lies at a depth of 0.0 Å for O and 0.0 Å for Mg", "hse06_gap_eV": 6.69, "r2scan_rvv10_gap_without_spin_orbit_coupling_eV": 5.78, "spin_orbit_coupling_included": false, "bare_ionisation_energy_eV": 6.3, "bare_electron_affinity_eV": -0.39}, "film": {"formula": "AlGaAs2", "space_group": "P-4m2", "lattice_lengths_A": [3.996, 3.996, 5.672], "face": "(100)", "cells_in_the_ending": 1, "outer_planes_before_relaxing": "AlAs, GaAs at 2.0 Å", "on_the_relaxed_bare_face": "each element's outermost atom lies at a depth of 0.0 Å for As, 0.7 Å for Al and 2.1 Å for Ga", "note": "The lattice lengths are the unstrained crystal's, and the bare levels the strained film's.", "hse06_gap_eV": 1.75, "r2scan_rvv10_gap_without_spin_orbit_coupling_eV": 1.46, "spin_orbit_coupling_included": true, "bare_ionisation_energy_eV": 5.48, "bare_electron_affinity_eV": 3.73}, "fit": "3 cells of AlGaAs₂(100) on 8 of MgO(100), with [001] along [011], in 70.0 Å² and 216 atoms; the film is strained by +4.3% and −1.3% in the plane and −1.3% along its normal", "values": {"valence_offset_eV": 3.2, "conduction_offset_eV": -1.74, "work_of_separation_J_per_m2": 0.56, "shortest_distance_across_A": 1.89, "interface_dipole_eV": 2.39, "alignment": "straddling (type I), with the lower conduction edge in AlGaAs₂ and the higher valence edge in AlGaAs₂"}, "standard_errors": {}, "definitions": {"valence_offset_eV": "The film's valence edge less the substrate's.", "conduction_offset_eV": "The film's conduction edge less the substrate's.", "work_of_separation_J_per_m2": "The energy to part the interface into two relaxed slabs, with the film still strained.", "shortest_distance_across_A": "The shortest distance between an atom of the substrate and one of the film.", "interface_dipole_eV": "How far joining raises the film's levels against the substrate's, from where a common vacuum level puts them."}, "search": ["the learned potential PET-MAD, with D3's dispersion, relaxed 32 placings of 2 pairs of endings, and has a work of separation of 0.60 J/m² for this one", "MgO ends, before relaxing and in one cell of its face, in MgO, MgO at 2.1 Å", "AlGaAs₂ ends, before relaxing and in one cell of its face, in AlAs, GaAs at 2.0 Å", "AlGaAs₂'s indices are on its ordered cell's axes, and its (100) is the (110) face of its parent zincblende"], "other_endings": ["in the same DFT with AlGaAs₂ ending in GaAs, AlAs at 2.0 Å, which ranks 0.26 J/m² behind: valence offset +0.97 eV, conduction offset −3.97 eV, dipole +0.24 eV and work of separation 0.30 J/m², with a bare ionisation energy of 5.57 eV for AlGaAs₂ and As–Mg nearest across (its joined cell's furthest atom, of Ga, moved 0.60 Å)"], "bonding": "shortest distance across 1.89 Å (Al–O, the film's atom first); contacts within 1.17 times their covalent radii and 0.7 Å of both atoms' shortest: Al–O 2.9 per nm² at 1.89 Å, As–Mg 4.3 per nm² at 2.59–2.72 Å", "structure": {"cell_A": [[5.918, 0.0, 0.0], [0.0, 11.836, 0.0], [0.0, 0.0, 56.0]], "symbols": "Mg O Mg O Mg O Mg O Mg O Mg O Mg O Mg O Mg O Mg O Mg O Mg O Mg O Mg O Mg O Mg O Mg O Mg O Mg O Mg O Mg O Mg O Mg O Mg O Mg O Mg O Mg O Mg O Mg O Mg O Mg O Mg O Mg O Mg O Mg O Mg O Mg O Mg O Mg O Mg O Mg O Mg O Mg O Mg O Mg O Mg O Mg O Mg O Mg O Mg O Mg O Mg O Mg O Mg O Mg O Mg O Mg O Mg O Mg O Mg O Mg O Mg O Mg O Mg O Mg O Mg O Mg O Mg O Mg O Mg O Mg O Mg O Ga As Al As Ga As Al As Ga As Al As Ga As Al As Ga As Al As Ga As Al As Ga As Al As Ga As Al As Ga As Al As Ga As Al As Ga As Al As Ga As Al As Ga As Al As Ga As Al As Ga As Al As Ga As Al As Ga As Al As Ga As Al As", "substrate_atoms": 144, "positions_from_the_learned_potential_A": [[5.92, 11.84, 7.39], [1.48, 1.48, 7.37], [1.48, 1.48, 9.47], [5.92, 11.84, 9.49], [2.96, 2.96, 11.57], [1.48, 1.48, 11.59], [1.48, 1.48, 13.67], [0.0, 2.96, 13.67], [0.0, 0.0, 15.76], [1.48, 1.48, 15.76], [1.48, 1.48, 17.85], [2.96, 0.0, 17.85], [0.0, 0.0, 19.96], [1.48, 1.5, 19.97], [1.49, 1.48, 22.11], [5.9, 0.04, 22.04], [0.04, 11.76, 24.17], [1.5, 1.43, 24.13], [5.92, 2.96, 7.39], [1.48, 4.44, 7.37], [1.48, 4.44, 9.47], [5.92, 2.96, 9.49], [2.96, 5.92, 11.57], [1.48, 4.44, 11.59], [1.48, 4.44, 13.67], [0.0, 5.92, 13.67], [0.0, 2.96, 15.76], [1.48, 4.44, 15.76], [1.48, 4.44, 17.85], [2.96, 2.96, 17.85], [0.01, 2.96, 19.96], [1.48, 4.42, 19.97], [1.49, 4.44, 22.11], [5.88, 2.96, 22.15], [0.12, 2.96, 24.38], [1.5, 4.49, 24.13], [5.92, 5.92, 7.39], [1.48, 7.4, 7.37], [1.48, 7.4, 9.47], [5.92, 5.92, 9.49], [2.96, 8.88, 11.57], [1.48, 7.4, 11.59], [1.48, 7.4, 13.67], [0.0, 8.88, 13.67], [0.0, 5.92, 15.76], [1.48, 7.4, 15.76], [1.48, 7.4, 17.85], [2.96, 5.92, 17.85], [0.0, 5.92, 19.96], [1.48, 7.38, 19.93], [1.48, 7.41, 22.02], [5.89, 5.88, 22.04], [0.04, 6.0, 24.17], [1.43, 7.45, 24.01], [5.92, 8.88, 7.39], [1.48, 10.36, 7.37], [1.48, 10.36, 9.47], [5.92, 8.88, 9.49], [2.96, 11.84, 11.57], [1.48, 10.36, 11.59], [1.48, 10.36, 13.67], [5.92, 11.84, 13.67], [0.0, 8.88, 15.76], [1.48, 10.36, 15.76], [1.48, 10.36, 17.85], [2.96, 8.88, 17.85], [5.91, 8.88, 19.94], [1.48, 10.37, 19.93], [1.48, 10.34, 22.01], [5.91, 8.88, 21.95], [5.91, 8.88, 24.05], [1.43, 10.31, 24.01], [2.96, 11.84, 7.39], [4.44, 1.48, 7.37], [4.44, 1.48, 9.47], [2.96, 11.84, 9.49], [5.92, 2.96, 11.57], [4.44, 1.48, 11.59], [4.44, 1.48, 13.67], [2.96, 2.96, 13.67], [2.96, 0.0, 15.76], [4.44, 1.48, 15.76], [4.44, 1.48, 17.85], [5.92, 0.0, 17.85], [2.96, 0.0, 19.96], [4.44, 1.5, 19.94], [4.45, 1.48, 21.99], [2.99, 0.03, 22.05], [2.89, 11.7, 24.23], [4.58, 1.38, 24.81], [2.96, 2.96, 7.39], [4.44, 4.44, 7.37], [4.44, 4.44, 9.47], [2.96, 2.96, 9.49], [5.92, 5.92, 11.57], [4.44, 4.44, 11.59], [4.44, 4.44, 13.67], [2.96, 5.92, 13.67], [2.96, 2.96, 15.76], [4.44, 4.44, 15.76], [4.44, 4.44, 17.85], [5.92, 2.96, 17.85], [2.95, 2.96, 19.96], [4.44, 4.42, 19.94], [4.45, 4.44, 21.99], [3.03, 2.96, 22.17], [2.87, 2.96, 24.37], [4.58, 4.54, 24.82], [2.96, 5.92, 7.39], [4.44, 7.4, 7.37], [4.44, 7.4, 9.47], [2.96, 5.92, 9.49], [5.92, 8.88, 11.57], [4.44, 7.4, 11.59], [4.44, 7.4, 13.67], [2.96, 8.88, 13.67], [2.96, 5.92, 15.76], [4.44, 7.4, 15.76], [4.44, 7.4, 17.85], [5.92, 5.92, 17.85], [2.96, 5.92, 19.96], [4.44, 7.38, 19.92], [4.43, 7.4, 22.04], [2.99, 5.89, 22.05], [2.89, 6.05, 24.24], [4.46, 7.42, 24.07], [2.96, 8.88, 7.39], [4.44, 10.36, 7.37], [4.44, 10.36, 9.47], [2.96, 8.88, 9.49], [5.92, 11.84, 11.57], [4.44, 10.36, 11.59], [4.44, 10.36, 13.67], [2.96, 11.84, 13.67], [2.96, 8.88, 15.76], [4.44, 10.36, 15.76], [4.44, 10.36, 17.85], [5.92, 8.88, 17.85], [2.96, 8.88, 19.94], [4.44, 10.37, 19.92], [4.43, 10.35, 22.04], [2.96, 8.88, 21.98], [2.93, 8.88, 24.2], [4.46, 10.34, 24.06], [0.97, 2.94, 47.94], [5.69, 4.91, 48.63], [4.36, 4.91, 46.55], [2.88, 2.94, 46.44], [1.37, 2.94, 44.47], [5.79, 4.92, 44.51], [4.34, 4.92, 42.52], [2.87, 2.94, 42.52], [1.38, 2.96, 40.54], [5.82, 4.93, 40.54], [4.34, 4.92, 38.57], [2.87, 2.94, 38.57], [1.38, 2.96, 36.6], [5.82, 4.93, 36.6], [4.34, 4.92, 34.63], [2.87, 2.94, 34.63], [1.38, 2.96, 32.65], [5.82, 4.93, 32.65], [4.35, 4.93, 30.65], [2.88, 2.96, 30.73], [1.32, 2.95, 28.86], [5.79, 4.9, 28.62], [4.22, 4.78, 26.67], [2.7, 2.96, 26.93], [0.97, 6.88, 47.94], [5.69, 8.85, 48.63], [4.36, 8.86, 46.55], [2.88, 6.89, 46.44], [1.37, 6.89, 44.47], [5.79, 8.86, 44.51], [4.34, 8.86, 42.52], [2.87, 6.89, 42.52], [1.38, 6.9, 40.54], [5.82, 8.88, 40.54], [4.34, 8.86, 38.57], [2.87, 6.89, 38.57], [1.38, 6.9, 36.6], [5.82, 8.88, 36.6], [4.34, 8.86, 34.63], [2.87, 6.89, 34.63], [1.38, 6.9, 32.65], [5.82, 8.88, 32.65], [4.35, 8.88, 30.69], [2.87, 6.9, 30.7], [1.41, 6.79, 28.72], [0.06, 8.87, 28.78], [4.06, 8.88, 27.39], [2.9, 6.87, 26.8], [0.97, 10.83, 47.94], [5.69, 0.96, 48.63], [4.36, 0.97, 46.55], [2.88, 10.83, 46.44], [1.37, 10.84, 44.47], [5.79, 0.97, 44.51], [4.34, 0.97, 42.52], [2.87, 10.83, 42.52], [1.38, 10.85, 40.54], [5.82, 0.99, 40.54], [4.34, 0.97, 38.57], [2.87, 10.83, 38.57], [1.38, 10.85, 36.6], [5.82, 0.99, 36.6], [4.34, 0.97, 34.63], [2.87, 10.83, 34.63], [1.38, 10.85, 32.65], [5.82, 0.99, 32.65], [4.35, 0.98, 30.65], [2.87, 10.86, 30.7], [1.41, 10.95, 28.72], [5.79, 1.01, 28.62], [4.21, 1.13, 26.67], [2.9, 10.87, 26.8]], "relaxed_positions_A": [[5.92, 11.84, 7.39], [1.48, 1.48, 7.37], [1.48, 1.48, 9.47], [5.92, 11.84, 9.49], [2.96, 2.96, 11.57], [1.48, 1.48, 11.59], [1.48, 1.48, 13.67], [0.0, 2.96, 13.67], [0.0, 0.0, 15.76], [1.48, 1.48, 15.76], [1.48, 1.48, 17.85], [2.96, 0.0, 17.85], [0.0, -0.0, 19.96], [1.48, 1.5, 19.98], [1.49, 1.48, 22.13], [5.89, 0.04, 22.06], [0.04, 11.76, 24.19], [1.5, 1.43, 24.14], [5.92, 2.96, 7.39], [1.48, 4.44, 7.37], [1.48, 4.44, 9.47], [5.92, 2.96, 9.49], [2.96, 5.92, 11.57], [1.48, 4.44, 11.59], [1.48, 4.44, 13.67], [0.0, 5.92, 13.67], [0.0, 2.96, 15.76], [1.48, 4.44, 15.76], [1.48, 4.44, 17.85], [2.96, 2.96, 17.85], [0.01, 2.96, 19.96], [1.48, 4.42, 19.98], [1.49, 4.44, 22.13], [5.87, 2.96, 22.18], [0.12, 2.96, 24.4], [1.5, 4.49, 24.15], [5.92, 5.92, 7.39], [1.48, 7.4, 7.37], [1.48, 7.4, 9.47], [5.92, 5.92, 9.49], [2.96, 8.88, 11.57], [1.48, 7.4, 11.59], [1.48, 7.4, 13.67], [0.0, 8.88, 13.67], [0.0, 5.92, 15.76], [1.48, 7.4, 15.76], [1.48, 7.4, 17.85], [2.96, 5.92, 17.85], [0.0, 5.92, 19.96], [1.48, 7.38, 19.94], [1.48, 7.41, 22.03], [5.89, 5.88, 22.06], [0.04, 6.0, 24.19], [1.43, 7.44, 24.03], [5.92, 8.88, 7.39], [1.48, 10.36, 7.37], [1.48, 10.36, 9.47], [5.92, 8.88, 9.49], [2.96, 11.84, 11.57], [1.48, 10.36, 11.59], [1.48, 10.36, 13.67], [5.92, 11.84, 13.67], [0.0, 8.88, 15.76], [1.48, 10.36, 15.76], [1.48, 10.36, 17.85], [2.96, 8.88, 17.85], [5.91, 8.88, 19.94], [1.48, 10.37, 19.94], [1.48, 10.34, 22.03], [5.9, 8.88, 21.97], [5.91, 8.88, 24.06], [1.43, 10.31, 24.03], [2.96, 11.84, 7.39], [4.44, 1.48, 7.37], [4.44, 1.48, 9.47], [2.96, 11.84, 9.49], [5.92, 2.96, 11.57], [4.44, 1.48, 11.59], [4.44, 1.48, 13.67], [2.96, 2.96, 13.67], [2.96, 0.0, 15.76], [4.44, 1.48, 15.76], [4.44, 1.48, 17.85], [5.92, 0.0, 17.85], [2.96, -0.0, 19.96], [4.44, 1.5, 19.95], [4.44, 1.48, 21.99], [2.99, 0.04, 22.07], [2.89, 11.71, 24.25], [4.58, 1.39, 24.87], [2.96, 2.96, 7.39], [4.44, 4.44, 7.37], [4.44, 4.44, 9.47], [2.96, 2.96, 9.49], [5.92, 5.92, 11.57], [4.44, 4.44, 11.59], [4.44, 4.44, 13.67], [2.96, 5.92, 13.67], [2.96, 2.96, 15.76], [4.44, 4.44, 15.76], [4.44, 4.44, 17.85], [5.92, 2.96, 17.85], [2.95, 2.96, 19.96], [4.44, 4.42, 19.95], [4.44, 4.44, 21.99], [3.03, 2.96, 22.19], [2.86, 2.96, 24.38], [4.59, 4.53, 24.87], [2.96, 5.92, 7.39], [4.44, 7.4, 7.37], [4.44, 7.4, 9.47], [2.96, 5.92, 9.49], [5.92, 8.88, 11.57], [4.44, 7.4, 11.59], [4.44, 7.4, 13.67], [2.96, 8.88, 13.67], [2.96, 5.92, 15.76], [4.44, 7.4, 15.76], [4.44, 7.4, 17.85], [5.92, 5.92, 17.85], [2.96, 5.92, 19.96], [4.44, 7.38, 19.93], [4.43, 7.4, 22.05], [2.99, 5.88, 22.07], [2.89, 6.05, 24.25], [4.45, 7.41, 24.09], [2.96, 8.88, 7.39], [4.44, 10.36, 7.37], [4.44, 10.36, 9.47], [2.96, 8.88, 9.49], [5.92, 11.84, 11.57], [4.44, 10.36, 11.59], [4.44, 10.36, 13.67], [2.96, 11.84, 13.67], [2.96, 8.88, 15.76], [4.44, 10.36, 15.76], [4.44, 10.36, 17.85], [5.92, 8.88, 17.85], [2.96, 8.88, 19.95], [4.44, 10.37, 19.93], [4.43, 10.35, 22.05], [2.96, 8.88, 22.0], [2.93, 8.88, 24.2], [4.45, 10.34, 24.09], [0.97, 2.94, 47.99], [5.69, 4.91, 48.68], [4.36, 4.91, 46.6], [2.89, 2.94, 46.5], [1.38, 2.94, 44.52], [5.8, 4.92, 44.56], [4.35, 4.92, 42.57], [2.87, 2.94, 42.57], [1.39, 2.96, 40.59], [5.82, 4.93, 40.59], [4.35, 4.92, 38.62], [2.87, 2.94, 38.62], [1.39, 2.96, 36.65], [5.82, 4.93, 36.65], [4.35, 4.92, 34.68], [2.87, 2.94, 34.68], [1.39, 2.96, 32.7], [5.82, 4.93, 32.7], [4.35, 4.94, 30.69], [2.88, 2.96, 30.78], [1.33, 2.96, 28.91], [5.79, 4.9, 28.65], [4.2, 4.78, 26.7], [2.69, 2.96, 26.97], [0.97, 6.88, 47.99], [5.69, 8.85, 48.68], [4.36, 8.86, 46.6], [2.89, 6.89, 46.5], [1.38, 6.89, 44.52], [5.8, 8.86, 44.56], [4.35, 8.86, 42.57], [2.87, 6.89, 42.57], [1.39, 6.9, 40.59], [5.82, 8.88, 40.59], [4.35, 8.86, 38.62], [2.87, 6.89, 38.62], [1.39, 6.9, 36.65], [5.82, 8.88, 36.65], [4.35, 8.86, 34.68], [2.87, 6.89, 34.68], [1.39, 6.9, 32.7], [5.82, 8.88, 32.7], [4.36, 8.88, 30.73], [2.87, 6.9, 30.75], [1.41, 6.8, 28.77], [0.06, 8.88, 28.8], [4.06, 8.88, 27.39], [2.9, 6.87, 26.85], [0.97, 10.83, 47.99], [5.69, 0.96, 48.68], [4.36, 0.97, 46.6], [2.89, 10.83, 46.5], [1.38, 10.84, 44.52], [5.8, 0.97, 44.56], [4.35, 0.97, 42.57], [2.87, 10.83, 42.57], [1.39, 10.85, 40.59], [5.82, 0.99, 40.59], [4.35, 0.97, 38.62], [2.87, 10.83, 38.62], [1.39, 10.85, 36.65], [5.82, 0.99, 36.65], [4.35, 0.97, 34.68], [2.87, 10.83, 34.68], [1.39, 10.85, 32.7], [5.82, 0.99, 32.7], [4.35, 0.98, 30.69], [2.87, 10.86, 30.75], [1.41, 10.95, 28.77], [5.79, 1.01, 28.65], [4.2, 1.14, 26.7], [2.9, 10.88, 26.85]], "largest_force_eV_per_A": 0.073}, "run_times": ["structure search with the learned potential PET-MAD and D3 (216 atoms): 365 s on 16 vCPUs (AMD EPYC).", "r²SCAN+rVV10 potentials and edges of a bulk crystal in our DFT code, 2 runs (2 to 4 atoms): 6 to 7 s each on 16 vCPUs (Intel Xeon).", "HSE06 band edges of a bulk crystal in our DFT code, 2 runs (2 to 4 atoms): 4 to 9 s each on 16 vCPUs (AMD EPYC).", "r²SCAN+rVV10 relaxation of a slab in our DFT code, 5 runs (72 to 216 atoms): 51 to 1,120 s each on 16 vCPUs (AMD EPYC).", "r²SCAN+rVV10 single point of a slab in our DFT code, 5 runs (72 to 216 atoms): 28 to 273 s each on 16 vCPUs (AMD EPYC)."]}